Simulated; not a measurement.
{"series": "Diffusion of Ga along the Σ7 (321)[-111] symmetric tilt boundary of metals", "what_changes": "the host", "about": "These values are gathered from the members' own records, and the series may have further members that aren't given here. A pair of members is compared in the methods that have both. The methods disagree on it if two put it in opposite orders, each by more than any stated margin, and it's otherwise too close to tell if one is within that margin. Signs are counted likewise. A percentage is null where the mean size is within the margin. Agreement between methods doesn't show that they're right.", "quantities": [{"quantity": "activation energy in the easiest direction, in eV", "methods_and_checks": ["r²SCAN forms and saddles in the DFT code, from a learned potential's search, with the other methods as single points on those structures, scaled to their own lattices. They're at 0 K, with one defect in a small periodic cell. Each activation energy counts from the lowest state in its own cell, so a boundary that binds the mover can have a higher one than the crystal and still carry more. H, B, C, N and O were made to travel only as interstitials. This sort missed its lab check, of activation energies in metals. Differences between guests in one metal were off by 0.41 eV, or 148% of their measured size. Differences between metals' self-diffusion were off by 0.50 eV, or 54% of their measured size. Most guests' measurements are of the triple product, which includes segregation, and were compared with the route's top over the guest in the perfect crystal. The median of three of our higher-energy boundaries stood for a polycrystal. Each was taken in its easiest direction, though a real polycrystal needs the harder ones too."], "members": [{"member": "Al (fcc)", "r²SCAN": 0.91, "PBEsol": 0.89, "RPBE": 0.77}, {"member": "Au (fcc)", "r²SCAN": 0.75, "PBEsol": 0.98, "RPBE": 0.62}], "agreement": {"margin": 0.05, "all methods": {"on_each_member's_sign": {"agree": 2, "disagree": 0}, "on_each_pair's_order": {"agree": 0, "disagree": 1}}, "PBEsol against r²SCAN": {"on_each_member's_sign": {"agree": 2, "disagree": 0}, "on_each_pair's_order": {"agree": 0, "disagree": 1}, "mean_difference": 0.105, "mean_absolute_difference_as_percent_of_the_mean_size": 15.1, "mean_absolute_difference_in_changes_between_members_as_percent_of_their_mean_size": 156.2}, "RPBE against r²SCAN": {"on_each_member's_sign": {"agree": 2, "disagree": 0}, "on_each_pair's_order": {"agree": 1, "disagree": 0}, "mean_difference": -0.135, "mean_absolute_difference_as_percent_of_the_mean_size": 16.3, "mean_absolute_difference_in_changes_between_members_as_percent_of_their_mean_size": 6.3}}}, {"quantity": "segregation energy of the lowest state, in eV (negative where it's bound)", "methods_and_checks": ["r²SCAN forms and saddles in the DFT code, from a learned potential's search, with the other methods as single points on those structures, scaled to their own lattices. They're at 0 K, with one defect in a small periodic cell. Each activation energy counts from the lowest state in its own cell, so a boundary that binds the mover can have a higher one than the crystal and still carry more. H, B, C, N and O were made to travel only as interstitials. This sort missed its lab check, of activation energies in metals. Differences between guests in one metal were off by 0.41 eV, or 148% of their measured size. Differences between metals' self-diffusion were off by 0.50 eV, or 54% of their measured size. Most guests' measurements are of the triple product, which includes segregation, and were compared with the route's top over the guest in the perfect crystal. The median of three of our higher-energy boundaries stood for a polycrystal. Each was taken in its easiest direction, though a real polycrystal needs the harder ones too."], "members": [{"member": "Al (fcc)", "r²SCAN": -0.29, "PBEsol": -0.21, "RPBE": -0.18}, {"member": "Au (fcc)", "r²SCAN": -0.55, "PBEsol": -0.57, "RPBE": -0.43}], "agreement": {"margin": 0.05, "all methods": {"on_each_member's_sign": {"agree": 2, "disagree": 0}, "on_each_pair's_order": {"agree": 1, "disagree": 0}}, "PBEsol against r²SCAN": {"on_each_member's_sign": {"agree": 2, "disagree": 0}, "on_each_pair's_order": {"agree": 1, "disagree": 0}, "mean_difference": 0.03, "mean_absolute_difference_as_percent_of_the_mean_size": 11.9, "mean_absolute_difference_in_changes_between_members_as_percent_of_their_mean_size": 38.5}, "RPBE against r²SCAN": {"on_each_member's_sign": {"agree": 2, "disagree": 0}, "on_each_pair's_order": {"agree": 1, "disagree": 0}, "mean_difference": 0.115, "mean_absolute_difference_as_percent_of_the_mean_size": 27.4, "mean_absolute_difference_in_changes_between_members_as_percent_of_their_mean_size": 3.8}}}, {"quantity": "activation energy in the easiest direction less the perfect crystal's, in eV", "methods_and_checks": ["r²SCAN forms and saddles in the DFT code, from a learned potential's search, with the other methods as single points on those structures, scaled to their own lattices. They're at 0 K, with one defect in a small periodic cell. Each activation energy counts from the lowest state in its own cell, so a boundary that binds the mover can have a higher one than the crystal and still carry more. H, B, C, N and O were made to travel only as interstitials. This sort missed its lab check, of activation energies in metals. Differences between guests in one metal were off by 0.41 eV, or 148% of their measured size. Differences between metals' self-diffusion were off by 0.50 eV, or 54% of their measured size. Most guests' measurements are of the triple product, which includes segregation, and were compared with the route's top over the guest in the perfect crystal. The median of three of our higher-energy boundaries stood for a polycrystal. Each was taken in its easiest direction, though a real polycrystal needs the harder ones too."], "members": [{"member": "Al (fcc)", "r²SCAN": -0.5, "PBEsol": -0.43, "RPBE": -0.4}, {"member": "Au (fcc)", "r²SCAN": 0.12, "PBEsol": 0.0, "RPBE": 0.08}], "agreement": {"margin": 0.05, "all methods": {"on_each_member's_sign": {"agree": 1, "disagree": 0, "too_close_to_tell": 1}, "on_each_pair's_order": {"agree": 1, "disagree": 0}}, "PBEsol against r²SCAN": {"on_each_member's_sign": {"agree": 1, "disagree": 0, "too_close_to_tell": 1}, "on_each_pair's_order": {"agree": 1, "disagree": 0}, "mean_difference": -0.025, "mean_absolute_difference_as_percent_of_the_mean_size": 30.6, "mean_absolute_difference_in_changes_between_members_as_percent_of_their_mean_size": 30.6}, "RPBE against r²SCAN": {"on_each_member's_sign": {"agree": 2, "disagree": 0}, "on_each_pair's_order": {"agree": 1, "disagree": 0}, "mean_difference": 0.03, "mean_absolute_difference_as_percent_of_the_mean_size": 22.6, "mean_absolute_difference_in_changes_between_members_as_percent_of_their_mean_size": 22.6}}}, {"quantity": "activation energy of that mover's dilute flux in the easiest direction less the perfect crystal's, in eV (with the segregation energy counted)", "methods_and_checks": ["r²SCAN forms and saddles in the DFT code, from a learned potential's search, with the other methods as single points on those structures, scaled to their own lattices. They're at 0 K, with one defect in a small periodic cell. Each activation energy counts from the lowest state in its own cell, so a boundary that binds the mover can have a higher one than the crystal and still carry more. H, B, C, N and O were made to travel only as interstitials. This sort missed its lab check, of activation energies in metals. Differences between guests in one metal were off by 0.41 eV, or 148% of their measured size. Differences between metals' self-diffusion were off by 0.50 eV, or 54% of their measured size. Most guests' measurements are of the triple product, which includes segregation, and were compared with the route's top over the guest in the perfect crystal. The median of three of our higher-energy boundaries stood for a polycrystal. Each was taken in its easiest direction, though a real polycrystal needs the harder ones too."], "members": [{"member": "Al (fcc)", "r²SCAN": -0.79, "PBEsol": -0.64, "RPBE": -0.58}, {"member": "Au (fcc)", "r²SCAN": -0.43, "PBEsol": -0.57, "RPBE": -0.35}], "agreement": {"margin": 0.05, "all methods": {"on_each_member's_sign": {"agree": 2, "disagree": 0}, "on_each_pair's_order": {"agree": 1, "disagree": 0}}, "PBEsol against r²SCAN": {"on_each_member's_sign": {"agree": 2, "disagree": 0}, "on_each_pair's_order": {"agree": 1, "disagree": 0}, "mean_difference": 0.005, "mean_absolute_difference_as_percent_of_the_mean_size": 23.8, "mean_absolute_difference_in_changes_between_members_as_percent_of_their_mean_size": 80.6}, "RPBE against r²SCAN": {"on_each_member's_sign": {"agree": 2, "disagree": 0}, "on_each_pair's_order": {"agree": 1, "disagree": 0}, "mean_difference": 0.145, "mean_absolute_difference_as_percent_of_the_mean_size": 23.8, "mean_absolute_difference_in_changes_between_members_as_percent_of_their_mean_size": 36.1}}}]}